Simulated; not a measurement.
{"title": "Ordered monolayers of R–SH (R = octyl) on bare wurtzite ZnO(10-10)", "method": "Plane-wave PAW DFT in VASP 6.6.1, at 0 K with no vibrations. rev-vdW-DF2 relaxed the structures, and r²SCAN+rVV10, optB88-vdW and BEEF-vdW are single points on those. The three vdW-DFs use VASP's recommended PAW datasets at 500 eV, and r²SCAN+rVV10 harder ones at 600 eV. The single points have real-space projectors, a dipole correction and on a metal a finer mesh of k-points than the relaxations. Smearing is Gaussian, of 0.15 eV on a metal and otherwise 0.03, and energies are extrapolated to none. At each density, rigid molecules with extended chains were packed from random starts, the learned potential PET-MAD-S with D3 relaxed and varied the best of those, and DFT relaxed the lowest few. The free molecule is the lowest of up to four conformers, with its chain extended. A second search on the potential began from the lowest arrangements of the heads and their protons that it had found with ethyl tails.", "known_errors": "This kind of calculation missed our marks against measured monolayers, each of which was compared at its measured density, or else at the one with the lowest energy per molecule. For 33 layers the change of work function was off by 0.5 to 0.6 eV (69 to 87%, by the functional), mostly too negative, which is about as poor as guessing one value. Only 8 of those were measured from a clean face, and there rev-vdW-DF2 was off by 0.4 eV (56%). The tilts of 22 were off by 23° (109%), mostly too large. The thicknesses of 13 were off by 18%, and the densities of 18 by 19%, both mostly too small. The energies are unchecked. A second, harder search of 55 random layers found a packing over 0.1 eV lower for 3 of them, by up to 0.3 eV (16%). It moved their changes of work function, which depend strongly on the packing, by about 0.14 eV (12%) on average, and by up to 1.6 eV. Finer k-points moved 16 layers' energies by at most 0.02 eV (0.3% on average). The layer is a perfect crystal with at most three molecules in its cell, on a flat face. So small a cell can space the heads unevenly, which overstates a layer's crowding. A real layer has disordered chains, domains and pinholes, and may rebuild the face, as thiolates do on Cu, Ag and Au by binding adatoms. The search started from the stated form of the head, with acidic protons free to move, so another form may be lower. No barrier to forming the layer, or to its falling apart, was calculated. The energies leave out the entropy that a gas loses on binding, and any solvent, so they don't by themselves say which density forms. ", "face": {"name": "bare wurtzite ZnO(10-10)", "made": "The slab was cut from the bulk crystal, with 4 bilayers, of which the lowest 2 are held. Its back is bare and relaxed. It keeps the lattice constants of r²SCAN+rVV10, and was relaxed again in each layer's own cell."}, "molecule": {"formula": "C₈H₁₈S", "smiles": "SCCCCCCCC", "R": "octyl"}, "equation": "R–SH → RS* + H*", "notation": "* marks what is on the face, and a negative energy is downhill from the clean face and the gas. The H* is on one of the face's anions. A tilt is from the face's normal, and the thickness runs from the clean face's highest atom to each molecule's highest, both other than H, and is averaged over the cell's molecules. The change of work function is that of the vacuum level over the face, against that under the slab. It leaves out band bending.", "layers": [{"molecules_per_nm²": 4.47, "area_per_molecule_Å²": 22.3, "molecules_in_the_cell": 3, "k_points": "2×3", "energy_of_the_equation_per_molecule_eV": {"rev-vdW-DF2": -2.34, "r²SCAN+rVV10": -2.49, "optB88-vdW": -2.66, "BEEF-vdW": -2.05}, "energy_per_area_in_rev-vdW-DF2_eV_per_nm²": -10.5, "change_of_work_function_eV": {"rev-vdW-DF2": -0.69, "r²SCAN+rVV10": -0.6, "optB88-vdW": -0.68, "BEEF-vdW": -0.55}, "tilt_of_each_tail_degrees": [35, 39, 31], "thickness_Å": 10.4, "gauche_bonds_within_the_cell's_tails": 0, "each_molecule's_bonds_to_the_face_Å": ["S–Zn 2.25", "S–Zn 2.27", "S–Zn 2.34, S–Zn 2.44"], "packings_relaxed_with_the_potential": 477, "DFT's_other_packings_above_it_eV_per_molecule": [0.03, 0.06]}, {"molecules_per_nm²": 3.98, "area_per_molecule_Å²": 25.1, "molecules_in_the_cell": 2, "k_points": "2×3", "energy_of_the_equation_per_molecule_eV": {"rev-vdW-DF2": -2.42, "r²SCAN+rVV10": -2.57, "optB88-vdW": -2.74, "BEEF-vdW": -2.08}, "energy_per_area_in_rev-vdW-DF2_eV_per_nm²": -9.6, "change_of_work_function_eV": {"rev-vdW-DF2": -0.78, "r²SCAN+rVV10": -0.68, "optB88-vdW": -0.77, "BEEF-vdW": -0.65}, "tilt_of_each_tail_degrees": [44, 47], "thickness_Å": 9.2, "gauche_bonds_within_the_cell's_tails": 0, "each_molecule's_bonds_to_the_face_Å": ["S–Zn 2.27", "S–Zn 2.36, S–Zn 2.40"], "packings_relaxed_with_the_potential": 430, "DFT's_other_packings_above_it_eV_per_molecule": [0.04, 0.09, 0.1]}, {"molecules_per_nm²": 2.98, "area_per_molecule_Å²": 33.5, "molecules_in_the_cell": 1, "k_points": "3×3", "energy_of_the_equation_per_molecule_eV": {"rev-vdW-DF2": -2.49, "r²SCAN+rVV10": -2.67, "optB88-vdW": -2.81, "BEEF-vdW": -2.21}, "energy_per_area_in_rev-vdW-DF2_eV_per_nm²": -7.4, "change_of_work_function_eV": {"rev-vdW-DF2": -1.21, "r²SCAN+rVV10": -1.16, "optB88-vdW": -1.21, "BEEF-vdW": -1.12}, "tilt_of_each_tail_degrees": [60], "thickness_Å": 7.2, "gauche_bonds_within_the_cell's_tails": 0, "each_molecule's_bonds_to_the_face_Å": ["S–Zn 2.36, S–Zn 2.47"], "packings_relaxed_with_the_potential": 204, "DFT's_other_packings_above_it_eV_per_molecule": [0.01, 0.12]}], "between_the_densities": {"molecules_per_nm²_with_the_lowest_energy_per_molecule": {"rev-vdW-DF2": 2.98, "r²SCAN+rVV10": 2.98, "optB88-vdW": 2.98, "BEEF-vdW": 2.98}, "one_density_is_within_0.05_eV_of_the_lowest_in_every_method": true, "energy_of_each_added_molecule_eV": {"from 2.98 to 3.98 per nm²": {"rev-vdW-DF2": -2.2, "r²SCAN+rVV10": -2.3, "optB88-vdW": -2.5, "BEEF-vdW": -1.7}, "from 3.98 to 4.47 per nm²": {"rev-vdW-DF2": -1.7, "r²SCAN+rVV10": -1.8, "optB88-vdW": -2.0, "BEEF-vdW": -1.8}}, "note": "An added molecule's energy is a small difference between two layers, which magnifies their errors several times."}, "structure_of_one_layer": {"molecules_per_nm²": 4.47, "cell_Å": [[-9.677, 5.196, 0.0], [-3.226, -5.196, 0.0], [0.0, 0.0, 42.0]], "atoms_Å": ["Zn -11.30 0.16 1.34 held", "O -8.07 1.97 1.00 held", "Zn -9.68 2.58 1.82 held", "O -9.68 4.54 1.96 held", "Zn -9.68 5.18 3.88 held", "O -9.67 1.94 3.77 held", "Zn -8.06 2.56 4.68 held", "O -11.29 -0.67 4.76 held", "Zn -11.29 -0.03 6.65", "O -8.08 1.95 6.58", "Zn -9.66 2.52 7.64", "O -9.67 4.52 7.62", "Zn -9.65 5.17 9.46", "O -9.61 1.96 9.57", "Zn -7.93 2.40 10.56", "O -11.27 -0.71 10.45", "Zn -8.07 0.16 1.34 held", "O -4.84 1.97 1.00 held", "Zn -6.45 2.58 1.82 held", "O -9.68 -0.66 1.96 held", "Zn -9.68 -0.02 3.88 held", "O -6.45 1.94 3.77 held", "Zn -4.84 2.56 4.68 held", "O -8.06 -0.67 4.76 held", "Zn -8.05 -0.03 6.65", "O -4.82 1.94 6.57", "Zn -6.44 2.57 7.53", "O -9.68 -0.63 7.61", "Zn -9.55 -0.06 9.52", "O -6.42 1.87 9.33", "Zn -8.14 -2.66 10.56", "O -8.03 -0.73 10.46", "Zn -4.84 0.16 1.34 held", "O -4.84 -3.22 1.00 held", "Zn -6.45 -2.62 1.82 held", "O -6.46 -0.66 1.96 held", "Zn -6.45 -0.02 3.88 held", "O -6.45 -3.26 3.77 held", "Zn -4.84 -2.64 4.68 held", "O -4.84 -0.67 4.76 held", "Zn -4.85 -0.03 6.64", "O -4.85 -3.27 6.60", "Zn -6.47 -2.67 7.60", "O -6.43 -0.69 7.59", "Zn -6.53 -0.08 9.48", "O -6.50 -3.26 9.50", "Zn -4.87 -2.77 10.63", "O -4.81 -0.73 10.49", "Zn -1.62 0.16 1.34 held", "O -11.29 1.97 1.00 held", "Zn -3.23 -2.62 1.82 held", "O -3.23 -0.66 1.96 held", "Zn -3.23 -0.02 3.88 held", "O -3.22 -3.26 3.77 held", "Zn -11.29 2.56 4.68 held", "O -1.61 -0.67 4.76 held", "Zn -1.61 -0.05 6.65", "O -11.29 1.96 6.63", "Zn -3.25 -2.67 7.60", "O -3.23 -0.68 7.61", "Zn -3.25 -0.01 9.43", "O -3.27 -3.25 9.51", "Zn -1.61 -2.77 10.56", "O -1.61 -0.74 10.40", "S -1.77 -3.59 12.65", "C -0.41 -2.67 13.50", "C -0.91 -2.07 14.81", "C 0.16 -1.27 15.55", "C -0.38 -0.67 16.85", "C 0.64 0.15 17.63", "C 0.08 0.75 18.92", "C 1.09 1.57 19.71", "C 0.51 2.19 20.98", "H -0.04 -1.87 12.84", "H 0.43 -3.37 13.67", "H -1.29 -2.88 15.46", "H -1.78 -1.42 14.59", "H 0.53 -0.45 14.90", "H 1.03 -1.91 15.77", "H -0.76 -1.49 17.50", "H -1.26 -0.04 16.63", "H 1.52 -0.48 17.87", "H 1.02 0.97 16.99", "H -0.80 1.38 18.67", "H -0.31 -0.07 19.56", "H 1.49 2.37 19.06", "H 1.96 0.93 19.97", "H 0.13 1.41 21.66", "H 1.26 2.78 21.53", "H -0.34 2.86 20.74", "S -5.80 -3.83 12.41", "C -5.06 -3.47 14.04", "C -4.98 -2.00 14.42", "C -4.63 -1.87 15.90", "C -4.52 -0.45 16.43", "C -4.22 -0.41 17.93", "C -4.09 0.99 18.51", "C -3.81 0.99 20.02", "C -3.70 2.40 20.60", "H -4.05 -3.92 14.07", "H -5.70 -4.00 14.76", "H -5.93 -1.49 14.20", "H -4.20 -1.50 13.80", "H -3.69 -2.41 16.11", "H -5.41 -2.40 16.49", "H -5.46 0.11 16.22", "H -3.72 0.09 15.88", "H -5.02 -0.96 18.47", "H -3.29 -0.98 18.13", "H -3.27 1.53 18.00", "H -5.01 1.56 18.31", "H -2.88 0.43 20.22", "H -4.62 0.44 20.53", "H -4.63 2.97 20.45", "H -3.50 2.38 21.69", "H -2.88 2.96 20.12", "S -6.48 1.95 12.35", "C -6.33 3.52 13.31", "C -5.74 3.30 14.70", "C -5.56 4.64 15.41", "C -5.16 4.55 16.88", "C -5.03 5.93 17.53", "C -4.72 5.90 19.03", "C -4.63 7.30 19.64", "C -4.41 7.28 21.16", "H -7.34 3.96 13.40", "H -5.71 4.22 12.73", "H -4.77 2.77 14.62", "H -6.41 2.64 15.29", "H -6.51 5.21 15.34", "H -4.81 5.25 14.86", "H -4.20 4.00 16.98", "H -5.91 3.95 17.43", "H -4.24 6.51 17.01", "H -5.97 6.49 17.37", "H -5.51 5.32 19.55", "H -3.78 5.36 19.21", "H -5.56 7.86 19.42", "H -3.81 7.86 19.15", "H -3.49 6.73 21.41", "H -4.33 8.29 21.57", "H -5.25 6.77 21.67", "H -4.82 -0.32 11.38", "H -1.72 -0.29 11.29", "H -11.21 -0.24 11.33"]}, "run_times": ["rev-vdW-DF2 relaxation of a molecule in VASP, with the learned potential PET-MAD-S choosing the steps, 2 runs (27 atoms): 268 to 273 s each on 32 vCPUs (AMD EPYC).", "single points of a molecule in VASP, in rev-vdW-DF2, optB88-vdW, BEEF-vdW (27 atoms): 271 s on 32 vCPUs (AMD EPYC).", "single points of a molecule in VASP, in r²SCAN+rVV10 (27 atoms): 659 s on 32 vCPUs (AMD EPYC).", "search over packings with the learned potential PET-MAD-S and D3, 12 runs (66 to 145 atoms): 388 to 904 s each on 32 vCPUs (AMD EPYC, Intel Xeon).", "rev-vdW-DF2 relaxation in VASP, with the learned potential PET-MAD-S choosing the steps, 13 runs (59 to 145 atoms): 281 to 1,993 s each on 32 vCPUs (AMD EPYC, Intel Xeon).", "single points in VASP, in rev-vdW-DF2, optB88-vdW, BEEF-vdW, 4 runs (59 to 145 atoms): 518 to 5,750 s each on 32 vCPUs (AMD EPYC, Intel Xeon).", "single points in VASP, in r²SCAN+rVV10, 6 runs (32 to 145 atoms): 755 to 2,031 s each on 32 vCPUs (AMD EPYC, Intel Xeon).", "single points in VASP, in rev-vdW-DF2, with spin, 3 runs (59 to 145 atoms): 305 to 1,038 s each on 32 vCPUs (AMD EPYC).", "rev-vdW-DF2 relaxation in VASP, with the learned potential PET-MAD-S choosing the steps, 6 runs (32 to 48 atoms): 331 to 867 s each on 16 vCPUs (AMD EPYC).", "single points in VASP, in rev-vdW-DF2, optB88-vdW, BEEF-vdW, 2 runs (32 to 48 atoms): 844 to 1,157 s each on 16 vCPUs (AMD EPYC, Intel Xeon).", "search over packings with the learned potential PET-MAD-S and D3, 6 runs (41 to 59 atoms): 111 to 431 s each on 16 vCPUs (AMD EPYC)."]}